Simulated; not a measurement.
{"material": "Fm-3m TaN(100) on I-42m Cu₂CdSiTe₄(001)", "family": "metals on semiconductors and insulators", "design": {"substrate": "Cu2CdSiTe4", "film": "TaN Fm-3m", "fit": 1}, "method": "One abrupt interface between two stoichiometric slabs in vacuum, at 0 K, with the film strained to the substrate. Each crystal was relaxed beforehand in r²SCAN+rVV10 in VASP. The learned potential PET-MAD ranked its faces and endings, and with D3 chose the arrangement, and but for a ferromagnet set the film's thinning and inner displacements and each slab's far face, which DFT holds as they are. r²SCAN+rVV10 in our DFT code (PAW, 480 eV, dipole correction) relaxed up to 6 Å on each side of the interface, and the same atoms of each slab alone, for up to three pairs of endings. The values are those of the pair with the highest work of separation less what its two cuts cost in the potential. Band edges are those of the unstrained bulk crystals in HSE06, plus any spin–orbit shift from r²SCAN in VASP, lined up by the atoms' potentials in each slab's middle, and followed to the interface along any field there.", "check_against_measurements": {"summary": "The barriers were compared with published measurements on 249 pairs, whatever face was measured and with a pair's two barriers related by its measured gap, and were 0.45 eV off for electrons and 0.53 for holes (root mean square), with the largest misses on wide gaps. Their differences between two substrates under one metal beat predicting none, though for electrons only narrowly without the gaps of over 5 eV, but those between two metals on one substrate didn't: they were 0.44 eV off against 0.38, though 70% of those measured at 0.2 eV or more had the right sign. The works were compared with those of 62 pairs, mostly from liquid drops on ceramics or glass and then raised by 28% (the median by which the solid metals' calculated surface energies exceed their liquids' measured surface tensions), and were 0.76 J/m² too high on average, most of all on nitrides, SiC and diamond, and their differences were worse than predicting none (1.04 against 0.54 J/m²). The dipole is unchecked. Where two metals' barriers were calculated to differ by 0.65 eV or more, the measured difference was typically a third of that, so a ranking of metals is the calculation's, and may not hold in real contacts. The 25 electron barriers that were calculated at 0.6 eV or less, with 1.5 eV or more for holes, were 0.5 eV too low on average. About a fifth of the library was added after this comparison: most of its magnets, ordered alloys and semimetals, every crystal of over 24 atoms, and those with Pr, Nd or a noble gas. Eleven electron barriers with those metals, seven of them Cr's, were then 0.77 eV off, or 0.43 without Cr on BN, which was 2.2 eV too low. Three more were stopped unfinished.", "properties": {"electron barrier": {"bar": "missed, with an error in a change of substrate of 0.63 eV, against a bar of 0.40 and 1.31 for predicting no change", "least_change_taken_as_resolved": "0.65 eV"}, "hole barrier": {"bar": "missed, with an error in a change of substrate of 0.80 eV, against a bar of 0.40 and 1.71 for predicting no change", "least_change_taken_as_resolved": "0.8 eV"}}, "failed": {"a barrier's change between two metals on one substrate": "an error of 0.44 eV, against a bar of 0.40 and 0.38 for predicting no change", "work of separation": "an error in a change of 1.04 J/m², against a bar of 0.45 and 0.54 for predicting no change"}}, "warnings": ["Nothing tests whether the two crystals would react, or whether this interface could be grown. Other faces, endings or oxygen contents can give very different values."], "caution": "Some of these results are doubtful; see the notes after them.", "substrate": {"formula": "Cu2CdSiTe4", "space_group": "I-42m", "lattice_lengths_A": [6.119, 6.119, 11.788], "face": "(001)", "cells_in_the_ending": 1, "outer_planes_before_relaxing": "Cu, Te₂ at 1.4 Å, CdSi at 2.9 Å", "hse06_gap_eV": 1.14, "spin_orbit_coupling_included": true, "bare_ionisation_energy_eV": 4.86, "bare_electron_affinity_eV": 3.72}, "film": {"formula": "TaN", "space_group": "Fm-3m", "lattice_lengths_A": [4.389, 4.389, 4.389], "face": "(100)", "cells_in_the_ending": 1, "outer_planes_before_relaxing": "TaN, TaN at 2.2 Å", "bare_work_function_eV": 3.09}, "fit": "4 cells of TaN(100) on 1 of Cu₂CdSiTe₄(001), with [01-1] along [100], in 37.4 Å² and 80 atoms; the film is strained by −1.4% and −1.4% in the plane and +0.9% along its normal", "values": {"electron_barrier_eV": 0.13, "hole_barrier_eV": 1.01, "work_of_separation_J_per_m2": 0.93, "shortest_distance_across_A": 1.98, "interface_dipole_eV": -0.75}, "standard_errors": {"electron_barrier_eV": 0.2, "hole_barrier_eV": 0.2}, "definitions": {"electron_barrier_eV": "The substrate's conduction edge less the Fermi level.", "hole_barrier_eV": "The Fermi level less the substrate's valence edge.", "work_of_separation_J_per_m2": "The energy to part the interface into two relaxed slabs, with the film still strained.", "shortest_distance_across_A": "The shortest distance between an atom of the substrate and one of the film.", "interface_dipole_eV": "How far joining raises the film's levels against the substrate's, from where a common vacuum level puts them.", "standard_errors": "Rough allowances for tied endings, a field in a slab or charge in r²SCAN's bands. They aren't statistical, and leave out the method's own error."}, "search": ["the learned potential PET-MAD, with D3's dispersion, relaxed 32 placings, and has a work of separation of 0.91 J/m² for this one", "Cu₂CdSiTe₄ ends, before relaxing and in one cell of its face, in Cu, Te₂ at 1.4 Å, CdSi at 2.9 Å", "TaN ends, before relaxing and in one cell of its face, in TaN, TaN at 2.2 Å"], "other_endings": [], "bonding": "shortest distance across 1.98 Å (N–Cu, the film's atom first); contacts within 1.17 times their covalent radii and 0.7 Å of both atoms' shortest: N–Cu 2.7 per nm² at 1.98 Å, Ta–Te 5.3 per nm² at 3.04–3.07 Å", "structure": {"cell_A": [[6.119, 0.0, 0.0], [0.0, 6.119, 0.0], [0.0, 0.0, 50.4]], "symbols": "Cu Te Te Cd Si Te Te Cu Cu Te Te Cd Si Te Te Cu Cu Te Te Cd Si Te Te Cu Cu Te Te Cd Si Te Te Cu Ta N Ta N Ta N Ta N Ta N Ta N Ta N Ta N Ta N Ta N Ta N Ta N Ta N Ta N Ta N Ta N Ta N Ta N Ta N Ta N Ta N Ta N Ta N Ta N", "substrate_atoms": 32, "positions_from_the_learned_potential_A": [[3.05, 0.03, 7.6], [1.2, 4.6, 7.6], [4.94, 1.54, 7.6], [3.05, 3.06, 9.14], [6.12, 0.0, 9.24], [4.69, 4.71, 10.8], [1.42, 1.41, 10.81], [6.12, 3.06, 12.16], [3.06, 6.12, 12.16], [4.46, 1.65, 13.51], [1.65, 4.46, 13.51], [6.12, 6.12, 15.1], [3.06, 3.06, 15.1], [1.65, 1.65, 16.7], [4.46, 4.46, 16.7], [3.06, 6.12, 18.05], [6.12, 3.06, 18.05], [1.4, 4.71, 19.41], [4.71, 1.4, 19.41], [3.06, 3.06, 21.0], [6.12, 6.12, 21.0], [4.71, 4.71, 22.59], [1.4, 1.4, 22.59], [6.12, 3.06, 23.95], [3.06, 6.12, 23.95], [4.48, 1.65, 25.32], [1.68, 4.43, 25.29], [0.01, 6.06, 26.82], [3.06, 3.04, 26.91], [1.64, 1.57, 28.46], [4.26, 4.72, 28.45], [6.04, 3.19, 29.3], [3.06, 3.07, 42.43], [1.53, 4.6, 42.8], [1.55, 4.61, 40.5], [3.08, 3.09, 40.23], [3.05, 3.07, 37.99], [1.51, 4.6, 38.24], [1.59, 4.55, 36.01], [3.13, 3.02, 35.72], [3.12, 3.03, 33.51], [1.6, 4.54, 33.77], [1.57, 4.64, 31.54], [3.09, 3.07, 31.29], [0.0, 3.07, 42.43], [4.59, 4.6, 42.8], [4.61, 4.61, 40.5], [0.02, 3.09, 40.23], [6.11, 3.07, 37.99], [4.57, 4.6, 38.24], [4.54, 4.67, 36.0], [6.06, 3.15, 35.71], [6.06, 3.14, 33.5], [4.53, 4.68, 33.76], [4.58, 4.63, 31.46], [0.03, 3.06, 31.29], [3.06, 0.01, 42.43], [1.53, 1.54, 42.8], [1.55, 1.56, 40.5], [3.08, 0.03, 40.23], [3.05, 0.01, 37.99], [1.51, 1.54, 38.24], [1.48, 1.61, 36.0], [3.0, 0.09, 35.71], [3.01, 0.08, 33.5], [1.47, 1.62, 33.75], [1.59, 1.52, 31.47], [3.08, 0.01, 31.24], [0.0, 0.01, 42.43], [4.59, 1.54, 42.8], [4.61, 1.56, 40.5], [0.02, 0.03, 40.23], [6.11, 0.01, 37.99], [4.57, 1.54, 38.24], [4.65, 1.49, 36.01], [0.07, 6.08, 35.7], [0.06, 6.09, 33.48], [4.66, 1.49, 33.77], [4.61, 1.49, 31.53], [0.03, 0.01, 31.21]], "relaxed_positions_A": [[3.05, 0.03, 7.6], [1.2, 4.6, 7.6], [4.94, 1.54, 7.6], [3.05, 3.06, 9.14], [6.12, 0.0, 9.24], [4.69, 4.71, 10.8], [1.42, 1.41, 10.81], [6.12, 3.06, 12.16], [3.06, 6.12, 12.16], [4.46, 1.65, 13.51], [1.65, 4.46, 13.51], [6.12, 6.12, 15.1], [3.06, 3.06, 15.1], [1.65, 1.65, 16.7], [4.46, 4.46, 16.7], [3.06, 6.12, 18.05], [6.12, 3.06, 18.05], [1.4, 4.71, 19.41], [4.71, 1.4, 19.41], [3.06, 3.06, 21.0], [6.12, 6.12, 21.0], [4.71, 4.71, 22.59], [1.4, 1.4, 22.59], [6.12, 3.06, 23.95], [3.06, 6.12, 23.95], [4.47, 1.66, 25.31], [1.67, 4.43, 25.29], [0.01, 6.06, 26.82], [3.07, 3.06, 26.96], [1.58, 1.59, 28.49], [4.26, 4.77, 28.48], [6.0, 3.21, 29.34], [3.06, 3.1, 42.52], [1.53, 4.64, 42.9], [1.55, 4.65, 40.59], [3.08, 3.12, 40.33], [3.05, 3.11, 38.08], [1.51, 4.64, 38.34], [1.53, 4.64, 36.12], [3.07, 3.11, 35.8], [3.07, 3.11, 33.54], [1.53, 4.63, 33.79], [1.55, 4.68, 31.61], [3.07, 3.1, 31.31], [-0.0, 3.1, 42.52], [4.59, 4.64, 42.9], [4.61, 4.65, 40.59], [0.02, 3.12, 40.33], [6.11, 3.11, 38.08], [4.57, 4.64, 38.34], [4.59, 4.65, 36.11], [6.12, 3.12, 35.77], [6.12, 3.11, 33.53], [4.59, 4.65, 33.81], [4.57, 4.63, 31.53], [0.02, 3.1, 31.31], [3.06, 0.04, 42.52], [1.53, 1.58, 42.9], [1.55, 1.59, 40.59], [3.08, 0.06, 40.33], [3.05, 0.05, 38.08], [1.51, 1.58, 38.34], [1.52, 1.59, 36.11], [3.06, 0.06, 35.79], [3.05, 0.06, 33.54], [1.52, 1.59, 33.82], [1.58, 1.56, 31.54], [3.07, 0.04, 31.27], [-0.0, 0.04, 42.52], [4.59, 1.58, 42.9], [4.61, 1.59, 40.59], [0.02, 0.06, 40.33], [6.11, 0.05, 38.08], [4.57, 1.58, 38.34], [4.6, 1.58, 36.12], [0.01, 6.17, 35.78], [0.0, 6.17, 33.53], [4.59, 1.59, 33.79], [4.59, 1.52, 31.61], [0.01, 0.04, 31.27]], "largest_force_eV_per_A": 0.042}, "notes_on_the_results": {"known_limit": "An outer plane is only partly filled on Cu₂CdSiTe₄(001) (which keeps Cu of a plane of Cu₂). Such a face's bare levels may be far from a real surface's, and so may the line-up where the crystals hardly bond. Against measurements of liquid metals on crystals with a gap, this method's works of separation did worse than predicting no change. They are those of ideal, clean faces, and can be many times the measured ones, above all on diamond, SiC and nitrides. Our DFT code often warns that a k-mesh, which is shifted off Γ, lacks the crystal's symmetry. For 107 bulk crystals with that warning, the HSE06 gaps were within 0.1 eV of VASP's. Its effect on the slabs is untested. ", "warnings": ["The Fermi level has reached r²SCAN's own conduction band, whose carriers hold it back, so the barriers are less sure. The edges are read just behind the relaxed atoms."]}, "run_times": ["structure search with the learned potential PET-MAD and D3 (80 atoms): 138 s on 16 vCPUs (AMD EPYC).", "r²SCAN+rVV10 potentials and edges of a bulk crystal in our DFT code (8 atoms): 8 s on 16 vCPUs (AMD EPYC).", "HSE06 band edges of a bulk crystal in our DFT code (8 atoms): 15 s on 16 vCPUs (AMD EPYC).", "r²SCAN+rVV10 relaxation of a slab in our DFT code, 3 runs (32 to 80 atoms): 42 to 720 s each on 16 vCPUs (AMD EPYC).", "r²SCAN+rVV10 single point of a slab in our DFT code, 3 runs (32 to 80 atoms): 32 to 770 s each on 16 vCPUs (AMD EPYC, Intel Xeon)."]}